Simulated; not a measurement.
{"formula": "Rb2AlTe3O12", "space_group": "R-3m", "property": "orbital make-up of the electronic states", "method": {"name": "r²SCAN, with Löwdin's projections of the states", "program": "our DFT code", "known_error": "In our tests on 61 crystals, our DFT code and VASP agreed within 0.05 eV on a centre and 1 point on a share nine times in ten, but another choice of orbitals often changes a share by 10 to 60% of itself, and typically moves a centre by 0.1 eV, or by 0.3 for an early metal's d and 0.7 for a metal's p."}, "notes": ["Our DFT code projects the states on free atoms' orbitals, made orthogonal by Löwdin's method, and our own script averages over energy, so counts and shares are approximate.", "A shell's centre is the mean energy of the middle 80% of its filled states, over all its element's atoms, and its marks are the means around their 10% and 90% points. Its count includes its share of the bonds, so a formally empty shell has one too.", "What a shell has below the lowest energy that is counted, as in the 2s bands of N, O and F, is left out, so its count can be short.", "Energies are from the Fermi level, and states are counted down to −12 eV, or −17 for Rb 4p and Te 5s. A shell may have gaps between its marks, so its centre is a mean and needn't be a level. Weight in a distant band can pull a mark far out, and the centre too.", "Densities of states are of both spins, and are converged to about 5%, except beside narrow peaks and in dips. Those at the Fermi level are averaged over about 0.1 eV, so beside a steep edge they take in its tail.", "The empty d shell of Rb isn't projected on, though those of Ca, Sr and Ba are. So the other atoms' figures take in part of that weight, and can read up to about a fifth higher than they would beside one of those three.", "The rest of the states lies in shells that aren't named, such as most elements' outer s, or in no orbital, as between the atoms. Most metals' empty p shells aren't projected on, so their neighbours' counts and shares take in part of that weight.", "These states are calculated without spin–orbit coupling, which would split Rb 4p and Te 5p.", "The remaining notes are on the crystal's structure and ground state.", "Without a U, r²SCAN can turn an insulating oxide or halide with moments into a metal.", "r²SCAN can give a metal moments that are too large, or that the real one lacks, and can choose the wrong order."], "caution": "The crystal's structure or ground state is in some doubt; see the notes after the results.", "structure": {"cell": {"a": 7.175, "c": 16.918}, "sites": [["Rb", "6c", 0, 0, 0.3686], ["Al", "3a", 0, 0, 0], ["Te", "9d", 0.5, 0, 0.5], ["O", "18h", 0.1275, 0.8725, 0.9399], ["O", "18h", 0.1315, 0.8685, 0.1944]], "relaxed_in": "r²SCAN", "starting_structure": "a guess, made by putting other elements into another crystal's structure, and relaxing or resizing it with learned potentials"}, "values": {"filled_shells": {"Rb 4p": {"electrons_per_atom": 6.0, "centre_eV": -8.38, "lower_mark_eV": -8.5, "upper_mark_eV": -8.3}, "Al 3p": {"electrons_per_atom": 0.7, "centre_eV": -4.41, "lower_mark_eV": -8.6, "upper_mark_eV": -2.1}, "Te 5s": {"electrons_per_atom": 0.7, "centre_eV": -9.95, "lower_mark_eV": -11.1, "upper_mark_eV": -6.2}, "Te 5p": {"electrons_per_atom": 1.3, "centre_eV": -5.82, "lower_mark_eV": -8.5, "upper_mark_eV": -3.3}, "O 2p": {"electrons_per_atom": 5.0, "centre_eV": -2.51, "lower_mark_eV": -6.5, "upper_mark_eV": -0.6}}, "states_at_the_fermi_level_per_eV_per_atom": 0.28, "mean_states_per_eV_per_atom_in_ranges_from_the_fermi_level": {"−1.5 to 0 eV": 0.78, "−0.3 to 0 eV": 0.25, "0 to 0.3 eV": 0.18, "0 to 1.5 eV": 0.037}, "shares_at_the_fermi_level_percent": {"O 2p": 97, "Te 5p": 1, "the rest": 2}, "states_at_the_fermi_level_per_eV_per_atom_of_its_element": {"Al 3p": 0.011, "Te 5s": 0.001, "Te 5p": 0.011, "O 2p": 0.41}}, "ground_state": {"method": "r²SCAN", "program": "our DFT code", "energy_above_hull_meV_per_atom": 5, "magnetic_order": "ferromagnetic", "kind_of_order_is_decided_in_this_method": false}, "notes_on_the_results": {"notes": ["Within 1.5 eV of the Fermi level the density of states, per eV and atom and averaged over about 0.1 eV, is highest (1.12) at −1.25 eV. It stays above half of that from −2.78 to −0.33 eV, which reaches beyond those 1.5 eV. Within 1.5 eV of the Fermi level it is lowest (0.000) at +1.20 eV.", "The remaining notes are on the crystal's structure and ground state.", "The magnetic order is undecided, since a rougher run with opposed spins, which are slight within the atomic spheres, ended near or below parallel spins and wasn't followed up.", "The ground state's Fermi level lies about 0.2 eV below a gap of about 1.9 eV, with 1 hole between them for every 18 atoms."]}, "run_times": {"this_property": ["Our DFT code, r²SCAN single point with density of states (18 atoms, 6×6×6 k-mesh, 11×11×11 k-mesh for the density of states, spin-polarised): 30 s on 16 vCPUs (AMD EPYC)."]}}